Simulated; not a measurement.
{"material": "amorphous Sb₁₂Si₉Se₇₉", "family": "chalcogenide glasses", "design": {"Ge": 0, "As": 0, "Sb": 12, "Si": 9, "Ga": 0, "chalcogens": {"Se": 100}}, "nominal_atomic_percent": {"Sb": 12, "Si": 9, "Se": 79.0}, "method": "One small cell of this glass. Two learned potentials were used, both NEPs fitted to r²SCAN-D3. The second is the first, fitted further with 1,739 structures of Sb with S, Se or Te. The second quenched this cell from the melt, at the density of its own larger glasses. The first's quench, which is also among the runs, only gave the glass's own record its density. r²SCAN-D3 in the DFT code relaxed the atoms without spin, with the volume held, and HSE06 was run on the result. A gap lies between a cell's highest filled and lowest empty levels at Γ. The gap without tail states leaves about four orbitals per hundred atoms out of each band. The formation energy is from the elements' crystals, with no correction. The quench is many orders of magnitude faster than any real melt's, and the glass has no hydrogen or pores, so a deposited film may be denser or lighter. This composition may crystallise or unmix when it is really melted. The potentials' structures are approximate, which can leave the gaps a little too narrow, and the second's haven't been compared with measurements. No glass with Sb and without Ge was compared with measurements.", "check_against_measurements": "None of these values has been checked against measurements.", "atoms_in_the_cell": {"Sb": 10, "Se": 64, "Si": 7}, "shows_crystalline_order": false, "formation_energy_ev_per_atom": -0.135, "r2scan_gap_ev": null, "r2scan_gap_without_tail_states_ev": 1.717, "hse06_gap_ev": null, "hse06_gap_without_tail_states_ev": 2.286, "relaxation": {"converged": true, "largest_force_left_ev_per_angstrom": 0.04}, "structure_from_the_learned_potential": {"cubic_cell_side_angstrom": 13.676, "positions_angstrom": {"Sb": [[3.86, 3.905, 13.642], [0.362, 3.067, 2.553], [12.933, 1.841, 7.707], [3.507, 13.536, 9.093], [3.682, 13.589, 1.324], [13.419, 11.748, 7.312], [4.583, 8.834, 0.788], [2.353, 11.104, 3.932], [5.585, 11.791, 6.215], [7.664, 6.425, 1.75]], "Se": [[2.185, 4.663, 7.876], [9.097, 11.286, 1.057], [12.428, 9.914, 8.894], [1.862, 5.819, 9.905], [11.56, 2.896, 9.625], [12.555, 10.284, 2.399], [7.461, 9.96, 6.354], [7.243, 0.212, 13.417], [11.164, 5.753, 11.401], [7.969, 4.886, 4.958], [5.51, 4.817, 9.509], [5.994, 6.894, 13.469], [6.142, 13.494, 9.411], [7.269, 8.669, 3.066], [4.663, 2.256, 6.923], [3.107, 2.077, 10.407], [10.337, 2.867, 13.026], [8.236, 3.863, 13.217], [3.365, 1.104, 3.673], [12.043, 9.13, 12.402], [9.013, 3.185, 3.684], [2.112, 5.624, 1.008], [2.276, 13.372, 5.231], [0.376, 7.254, 4.011], [12.677, 0.452, 12.248], [8.263, 12.403, 2.954], [0.397, 8.512, 2.017], [1.644, 12.065, 1.598], [12.485, 1.8, 4.238], [11.068, 12.663, 11.31], [2.258, 10.891, 7.344], [0.301, 13.563, 9.077], [8.089, 2.818, 8.374], [10.872, 9.387, 3.791], [8.599, 7.121, 9.207], [12.986, 6.972, 12.253], [8.934, 10.825, 7.943], [12.172, 4.927, 2.4], [13.44, 10.306, 10.958], [10.477, 1.57, 1.322], [7.038, 0.557, 2.067], [2.817, 12.422, 11.412], [2.317, 1.78, 0.055], [7.243, 0.107, 5.824], [9.707, 6.334, 5.48], [6.64, 2.267, 12.487], [10.77, 0.466, 7.12], [2.714, 8.876, 12.628], [2.595, 9.118, 8.847], [4.738, 9.777, 9.604], [9.771, 7.575, 0.711], [1.794, 4.124, 4.481], [7.795, 10.629, 9.988], [2.324, 7.805, 5.167], [8.521, 8.645, 10.969], [11.423, 4.836, 6.042], [10.894, 6.635, 9.262], [9.197, 0.216, 10.678], [4.914, 3.748, 2.368], [5.683, 10.807, 13.144], [4.009, 6.11, 10.796], [12.267, 0.108, 0.836], [4.957, 11.176, 3.738], [4.178, 6.971, 3.968]], "Si": [[9.258, 9.262, 2.136], [3.996, 10.492, 11.657], [11.219, 3.704, 4.062], [3.192, 5.14, 2.979], [6.57, 1.23, 7.694], [9.907, 1.509, 8.934], [3.89, 3.372, 8.754]]}}, "structure_relaxed_by_dft": {"cubic_cell_side_angstrom": 13.676, "positions_angstrom": {"Sb": [[3.948, 3.988, 13.624], [0.527, 3.071, 2.655], [13.21, 1.474, 7.559], [3.391, 13.292, 9.092], [3.671, 0.29, 1.415], [13.265, 11.283, 7.43], [4.588, 8.741, 0.769], [2.403, 11.201, 3.837], [5.486, 12.057, 6.284], [7.605, 6.447, 1.977]], "Se": [[2.304, 5.06, 7.865], [9.411, 11.062, 0.87], [12.382, 9.615, 9.166], [1.795, 5.519, 10.12], [11.926, 2.824, 9.362], [12.5, 10.643, 3.218], [7.071, 9.989, 6.523], [6.962, 0.178, 13.141], [10.906, 5.956, 11.282], [7.889, 4.546, 5.034], [5.32, 4.548, 9.939], [5.983, 6.721, 13.598], [6.003, 0.125, 9.539], [7.229, 8.77, 3.141], [4.896, 2.582, 6.851], [2.453, 1.981, 9.771], [10.389, 3.341, 12.934], [8.194, 3.86, 13.445], [3.182, 1.28, 3.81], [12.174, 9.246, 12.655], [9.023, 3.278, 3.336], [2.201, 5.598, 1.186], [1.866, 13.419, 5.064], [0.742, 7.439, 4.03], [12.754, 0.402, 12.224], [9.037, 12.804, 2.411], [0.089, 8.877, 2.288], [1.942, 12.072, 1.42], [12.489, 1.802, 4.221], [11.119, 12.672, 11.338], [1.999, 10.257, 7.055], [0.319, 13.11, 9.072], [8.325, 2.844, 8.348], [10.584, 9.666, 4.161], [8.284, 7.062, 9.16], [12.757, 6.982, 12.222], [8.77, 10.626, 8.029], [12.289, 4.818, 2.266], [13.551, 10.309, 11.13], [10.199, 1.519, 0.856], [6.846, 13.55, 1.771], [2.969, 12.507, 11.572], [2.379, 1.884, 13.507], [7.329, 0.188, 5.927], [9.502, 6.205, 5.331], [6.663, 2.413, 12.354], [10.91, 0.314, 7.037], [2.772, 8.836, 12.537], [2.808, 8.88, 8.798], [4.782, 9.979, 9.499], [9.838, 7.488, 1.027], [1.792, 4.316, 4.66], [8.021, 10.711, 10.191], [2.778, 7.958, 5.072], [7.932, 8.359, 10.966], [11.265, 4.76, 5.946], [10.64, 6.595, 9.035], [9.365, 0.431, 10.678], [4.895, 3.508, 2.381], [5.818, 10.612, 13.091], [3.901, 6.282, 10.86], [12.337, 0.587, 0.878], [5.006, 11.435, 3.804], [4.538, 6.662, 4.006]], "Si": [[9.284, 9.282, 2.288], [4.06, 10.512, 11.633], [11.237, 3.683, 3.919], [3.285, 5.004, 3.115], [6.647, 1.372, 7.765], [10.146, 1.503, 8.831], [3.772, 3.452, 8.636]]}}, "notes_on_the_results": {"why_null": "Values of r2scan_gap_ev and hse06_gap_ev that aren't known to be sound are left out."}, "run_times": ["the first learned potential's quench at 0.5 K/ps in LAMMPS, 4 melts to a run, 4 runs (400 atoms): 4,463 to 4,490 s each on 4 vCPUs (AMD EPYC).", "the second learned potential's quench at 0.5 K/ps in LAMMPS, 16 melts to a run: 6,368 s on 16 vCPUs (AMD EPYC).", "the second learned potential's quench of small cells in LAMMPS, 6 cells to a run: 133 s on 8 vCPUs (AMD EPYC).", "r²SCAN-D3 relaxation of the atoms in the DFT code, 6 cells to a run: 327 s on 16 vCPUs (AMD EPYC).", "HSE06 single point, 6 cells to a run: 608 s on 16 vCPUs (Intel Xeon).", "r²SCAN-D3 single point, 6 cells to a run: 48 s on 16 vCPUs (AMD EPYC)."]}